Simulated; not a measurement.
{"material": "Pm-3m SrZrO₃(100) on Cmcm Sr₃Sn₂O₇(100)", "family": "junctions of semiconductors and insulators", "design": {"substrate": "Sr3Sn2O7", "film": "SrZrO3 Pm-3m", "fit": 1}, "method": "One abrupt interface between two stoichiometric slabs in vacuum, at 0 K, with the film strained to the substrate. Indices are on the axes of each space group's standard setting. Each crystal was relaxed beforehand in r²SCAN+rVV10 in VASP. The learned potential PET-MAD ranked its faces and endings, and with D3 chose the arrangement, and but for magnetic metals and some other magnets set the film's thinning and inner displacements and each slab's far face, which DFT holds as they are. r²SCAN+rVV10 in our DFT code (PAW, 480 eV, dipole correction) relaxed up to 6 Å on each side of the interface, and the same atoms of each slab alone, for up to three pairs of endings. The values are those of the pair with the highest work of separation less the cost of its two cuts, which is the potential's less what the bare slabs gain in DFT. Band edges are those of the unstrained bulk crystals in HSE06, plus any spin–orbit shift from r²SCAN in VASP, lined up by the atoms' potentials in each slab's middle, and followed to the interface along any field there.", "check_against_measurements": {"summary": "The valence offsets were compared with published measurements on 103 pairs, whatever face was measured, and the conduction offsets on 40, many of them derived from measured gaps. They were 0.91 and 0.93 eV off (root mean square). Half of the valence offsets were within 0.38 eV, but 19 missed by over 1 eV, and the worst by 3.9 eV. Sorted afterwards, those with a face that is said to be made neutral by a partly filled plane, or with a warning of a field, did no better than predicting no change, and those with a gap of over 6 eV were about 1.2 eV off. The work and the dipole are unchecked. About a fifth of the library was added after this comparison: most of its magnets, ordered alloys and semimetals, every crystal of over 24 atoms, and those with Pr, Nd or a noble gas.", "properties": {"valence offset": {"bar": "missed, with a mean error in a change of 0.92 eV, against a bar of 0.35 and 1.76 for predicting no change", "least_change_taken_as_resolved": "0.95 eV"}, "conduction offset": {"bar": "missed, with a mean error in a change of 0.70 eV, against a bar of 0.35 and 1.42 for predicting no change", "least_change_taken_as_resolved": "0.95 eV"}}}, "known_limit": "Our DFT code often warns that a k-mesh, which is shifted off Γ, lacks the crystal's symmetry. For 107 bulk crystals with that warning, the HSE06 gaps were within 0.1 eV of VASP's. Its effect on the slabs is untested.", "warnings": ["Nothing tests how far the two crystals would react in time, or whether this interface could be grown. Other faces, endings or oxygen contents can give very different values."], "substrate": {"formula": "Sr3Sn2O7", "space_group": "Cmcm", "lattice_lengths_A": [20.533, 5.791, 5.709], "face": "(100)", "cells_in_the_ending": 1, "outer_planes_before_relaxing": "Sr₂O₂, Sn₂O₂ at 1.9 Å, O₂ at 2.3 Å", "on_the_relaxed_bare_face": "each element's outermost atom lies at a depth of 0.0 Å for O, 0.2 Å for Sr and 2.0 Å for Sn", "hse06_gap_eV": 4.13, "r2scan_rvv10_gap_without_spin_orbit_coupling_eV": 3.16, "spin_orbit_coupling_included": true, "bare_ionisation_energy_eV": 5.35, "bare_electron_affinity_eV": 1.22}, "film": {"formula": "SrZrO3", "space_group": "Pm-3m", "lattice_lengths_A": [4.14, 4.14, 4.14], "face": "(100)", "cells_in_the_ending": 1, "outer_planes_before_relaxing": "ZrO₂, SrO at 2.1 Å", "on_the_relaxed_bare_face": "each element's outermost atom lies at a depth of 0.0 Å for O, 0.2 Å for Zr and 2.1 Å for Sr", "note": "The lattice lengths are the unstrained crystal's, and the bare levels the strained film's.", "hse06_gap_eV": 4.85, "r2scan_rvv10_gap_without_spin_orbit_coupling_eV": 3.9, "spin_orbit_coupling_included": true, "bare_ionisation_energy_eV": 5.86, "bare_electron_affinity_eV": 1.01}, "fit": "2 cells of SrZrO₃(100) on 1 of Sr₃Sn₂O₇(100), with [01-1] along [001], in 33.1 Å² and 98 atoms; the film is strained by −1.1% and −2.5% in the plane and +1.0% along its normal", "values": {"valence_offset_eV": 0.54, "conduction_offset_eV": 1.26, "work_of_separation_J_per_m2": 2.83, "shortest_distance_across_A": 2.09, "interface_dipole_eV": 1.05, "alignment": "staggered (type II), with the lower conduction edge in Sr₃Sn₂O₇ and the higher valence edge in SrZrO₃"}, "standard_errors": {}, "definitions": {"valence_offset_eV": "The film's valence edge less the substrate's.", "conduction_offset_eV": "The film's conduction edge less the substrate's.", "work_of_separation_J_per_m2": "The energy to part the interface into two relaxed slabs, with the film still strained.", "shortest_distance_across_A": "The shortest distance between an atom of the substrate and one of the film.", "interface_dipole_eV": "How far joining raises the film's levels against the substrate's, from where a common vacuum level puts them."}, "search": ["the learned potential PET-MAD, with D3's dispersion, relaxed 32 placings of 2 pairs of endings, and has a work of separation of 2.90 J/m² for this one", "Sr₃Sn₂O₇ ends, before relaxing and in one cell of its face, in Sr₂O₂, Sn₂O₂ at 1.9 Å, O₂ at 2.3 Å", "SrZrO₃ ends, before relaxing and in one cell of its face, in ZrO₂, SrO at 2.1 Å"], "other_endings": ["in the same DFT with SrZrO₃ ending in SrO, ZrO₂ at 2.1 Å, which ranks 0.96 J/m² behind: valence offset +0.35 eV, conduction offset +1.07 eV, dipole −0.05 eV and work of separation 1.84 J/m², with a bare ionisation energy of 4.95 eV for SrZrO₃ and Sr–O nearest across (its joined cell's furthest atom, of O, moved 0.50 Å)"], "bonding": "shortest distance across 2.09 Å (Zr–O, the film's atom first); contacts within 1.17 times their covalent radii and 0.7 Å of both atoms' shortest: Zr–O 6.0 per nm² at 2.09 Å, O–Sr 18.1 per nm² at 2.54–3.00 Å", "structure": {"cell_A": [[5.709, 0.0, 0.0], [0.0, 5.791, 0.0], [0.0, 0.0, 53.76]], "symbols": "O O Sr Sr O O Sn Sn O O Sr Sr O O O O Sn Sn O O Sr Sr O O O O Sr Sr O O Sn Sn O O Sr Sr O O O O Sn Sn O O Sr Sr O O Sr O Zr O O Sr O Zr O O Sr O Zr O O Sr O Zr O O Sr O Zr O O Sr O Zr O O Sr O Zr O O Sr O Zr O O Sr O Zr O O Sr O Zr O O", "substrate_atoms": 48, "positions_from_the_learned_potential_A": [[1.44, 1.78, 7.32], [4.27, 4.01, 7.32], [1.43, 4.23, 7.54], [4.27, 1.55, 7.54], [2.85, 5.78, 9.07], [5.7, 0.0, 9.06], [1.43, 1.44, 9.31], [4.28, 4.35, 9.32], [2.86, 2.89, 9.63], [0.01, 2.9, 9.62], [4.28, 1.47, 11.34], [1.43, 4.32, 11.34], [4.28, 4.74, 11.33], [1.42, 1.05, 11.33], [2.85, 2.9, 13.05], [0.0, 2.9, 13.05], [4.28, 4.35, 13.35], [1.43, 1.44, 13.35], [2.85, 0.0, 13.59], [0.0, 0.0, 13.59], [4.28, 1.51, 15.17], [1.43, 4.28, 15.17], [4.28, 4.03, 15.38], [1.43, 1.76, 15.38], [1.43, 4.65, 17.55], [4.28, 1.14, 17.55], [1.43, 1.39, 17.76], [4.28, 4.41, 17.76], [2.85, 2.9, 19.33], [0.0, 2.9, 19.33], [1.43, 4.34, 19.58], [4.28, 1.45, 19.58], [2.85, 0.0, 19.87], [0.0, 0.0, 19.87], [4.34, 4.36, 21.58], [1.48, 1.43, 21.58], [4.22, 1.85, 21.6], [1.37, 3.95, 21.6], [3.0, 5.62, 23.33], [0.15, 0.18, 23.34], [4.25, 1.45, 23.59], [1.4, 4.34, 23.6], [2.67, 2.73, 23.91], [5.52, 3.06, 23.91], [4.11, 4.34, 25.59], [1.26, 1.46, 25.59], [4.31, 1.1, 25.62], [1.46, 4.69, 25.62], [4.25, 4.36, 46.17], [4.24, 1.44, 46.44], [4.24, 1.45, 44.39], [5.66, 2.9, 44.34], [2.8, 2.89, 44.33], [4.25, 4.35, 42.2], [4.25, 1.45, 42.25], [4.25, 1.45, 40.18], [5.67, 2.9, 40.18], [2.82, 2.9, 40.18], [4.25, 4.35, 38.09], [4.25, 1.45, 38.09], [4.25, 1.45, 36.0], [5.67, 2.9, 36.0], [2.82, 2.9, 36.0], [4.25, 4.35, 33.9], [4.25, 1.45, 33.9], [4.26, 1.46, 31.82], [0.32, 2.54, 31.9], [3.18, 3.26, 31.9], [4.29, 4.29, 29.74], [4.2, 1.69, 29.75], [4.22, 1.43, 27.66], [5.37, 3.19, 27.5], [2.51, 2.6, 27.5], [1.4, 1.46, 46.17], [1.38, 4.33, 46.44], [1.39, 4.35, 44.39], [2.81, 0.01, 44.34], [5.66, 5.78, 44.33], [1.39, 1.45, 42.2], [1.39, 4.35, 42.25], [1.39, 4.35, 40.18], [2.82, 0.0, 40.18], [5.67, 0.0, 40.18], [1.39, 1.45, 38.09], [1.39, 4.35, 38.09], [1.39, 4.35, 36.0], [2.82, 0.0, 36.0], [5.67, 0.0, 36.0], [1.39, 1.45, 33.9], [1.39, 4.35, 33.9], [1.4, 4.34, 31.82], [2.48, 0.34, 31.78], [5.34, 5.46, 31.78], [1.43, 1.51, 29.74], [1.35, 4.11, 29.75], [1.37, 4.37, 27.66], [3.12, 5.48, 27.9], [0.26, 0.31, 27.9]], "relaxed_positions_A": [[1.44, 1.78, 7.32], [4.27, 4.01, 7.32], [1.43, 4.23, 7.54], [4.27, 1.55, 7.54], [2.85, 5.78, 9.07], [5.7, 0.0, 9.06], [1.43, 1.44, 9.31], [4.28, 4.35, 9.32], [2.86, 2.89, 9.63], [0.01, 2.9, 9.62], [4.28, 1.47, 11.34], [1.43, 4.32, 11.34], [4.28, 4.74, 11.33], [1.42, 1.05, 11.33], [2.85, 2.9, 13.05], [0.0, 2.9, 13.05], [4.28, 4.35, 13.35], [1.43, 1.44, 13.35], [2.85, 0.0, 13.59], [0.0, 0.0, 13.59], [4.28, 1.51, 15.17], [1.43, 4.28, 15.17], [4.28, 4.03, 15.38], [1.43, 1.76, 15.38], [1.43, 4.65, 17.55], [4.28, 1.14, 17.55], [1.43, 1.39, 17.76], [4.28, 4.41, 17.76], [2.85, 2.9, 19.33], [0.0, 2.9, 19.33], [1.43, 4.34, 19.58], [4.28, 1.45, 19.58], [2.85, 0.0, 19.87], [0.0, 0.0, 19.87], [4.34, 4.36, 21.6], [1.48, 1.43, 21.6], [4.22, 1.84, 21.59], [1.37, 3.95, 21.59], [2.99, 5.63, 23.32], [0.13, 0.16, 23.32], [4.25, 1.45, 23.59], [1.39, 4.34, 23.59], [2.66, 2.73, 23.88], [5.51, 3.07, 23.89], [4.11, 4.33, 25.6], [1.26, 1.46, 25.6], [4.31, 1.1, 25.61], [1.46, 4.69, 25.61], [4.25, 4.36, 46.17], [4.24, 1.44, 46.44], [4.24, 1.45, 44.4], [5.67, 2.9, 44.34], [2.8, 2.88, 44.34], [4.25, 4.35, 42.2], [4.25, 1.45, 42.25], [4.25, 1.45, 40.18], [5.68, 2.9, 40.18], [2.82, 2.9, 40.18], [4.25, 4.35, 38.09], [4.25, 1.45, 38.09], [4.25, 1.45, 36.0], [5.68, 2.9, 36.0], [2.82, 2.9, 36.0], [4.25, 4.35, 33.9], [4.25, 1.45, 33.9], [4.26, 1.46, 31.83], [0.32, 2.54, 31.9], [3.18, 3.25, 31.89], [4.28, 4.29, 29.75], [4.21, 1.68, 29.74], [4.23, 1.43, 27.67], [5.38, 3.18, 27.48], [2.53, 2.61, 27.48], [1.4, 1.46, 46.17], [1.38, 4.33, 46.44], [1.39, 4.34, 44.4], [2.81, 0.0, 44.34], [5.66, 5.78, 44.34], [1.4, 1.45, 42.2], [1.4, 4.34, 42.25], [1.39, 4.35, 40.18], [2.82, 0.0, 40.18], [5.68, 0.0, 40.18], [1.39, 1.45, 38.09], [1.39, 4.35, 38.09], [1.39, 4.35, 36.0], [2.82, 0.0, 36.0], [5.68, 0.0, 36.0], [1.39, 1.45, 33.9], [1.39, 4.35, 33.9], [1.4, 4.33, 31.83], [2.49, 0.33, 31.77], [5.35, 5.47, 31.77], [1.43, 1.51, 29.75], [1.35, 4.11, 29.74], [1.37, 4.37, 27.67], [3.13, 5.48, 27.87], [0.27, 0.31, 27.87]], "largest_force_eV_per_A": 0.061}, "notes_on_the_results": {"warnings": ["In the slab of SrZrO₃, the elements' potentials have shifted from the bulk's by amounts that differ by 0.36 eV, and their mean places its edges."]}, "run_times": ["structure search with the learned potential PET-MAD and D3 (98 atoms): 202 s on 16 vCPUs (Intel Xeon).", "r²SCAN+rVV10 potentials and edges of a bulk crystal in our DFT code, 2 runs (5 to 24 atoms): 4 to 11 s each on 16 vCPUs (AMD EPYC).", "HSE06 band edges of a bulk crystal in our DFT code (24 atoms): 8 s on 60 vCPUs (AMD EPYC).", "HSE06 band edges of a bulk crystal in our DFT code (5 atoms): 7 s on 16 vCPUs (AMD EPYC).", "r²SCAN+rVV10 relaxation of a slab in our DFT code, 5 runs (48 to 98 atoms): 23 to 296 s each on 16 vCPUs (AMD EPYC, Intel Xeon).", "r²SCAN+rVV10 single point of a slab in our DFT code, 5 runs (48 to 98 atoms): 18 to 81 s each on 16 vCPUs (AMD EPYC)."]}